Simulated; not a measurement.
{"formula": "Y3Ru8B6", "space_group": "Fmmm", "property": "orbital make-up of the electronic states", "method": {"name": "r²SCAN, with Löwdin's projections of the states", "program": "our DFT code", "known_error": "In our tests on 61 crystals, our DFT code and VASP agreed within 0.05 eV on a centre and 1 point on a share nine times in ten, but another choice of orbitals often changes a share by 10 to 60% of itself, and typically moves a centre by 0.1 eV, or by 0.3 for an early metal's d and 0.7 for a metal's p."}, "notes": ["Our DFT code projects the states on free atoms' orbitals, made orthogonal by Löwdin's method, and our own script averages over energy, so counts and shares are approximate.", "A shell's centre is the mean energy of the middle 80% of its filled states, over all its element's atoms, and its marks are the means around their 10% and 90% points. Its count includes its share of the bonds, so a formally empty shell has one too.", "Energies are from the Fermi level, and states are counted down to −12 eV, or −17 for Y 4d and B 2p. A shell may have gaps between its marks, so its centre is a mean and needn't be a level. Weight in a distant band can pull a mark far out, and the centre too.", "Densities of states are of both spins, and are converged to about 5%, except beside narrow peaks and in dips. Those at the Fermi level are averaged over about 0.1 eV, so beside a steep edge they take in its tail.", "The rest of the states lies in shells that aren't named, such as most elements' outer s, or in no orbital, as between the atoms. Most metals' empty p shells aren't projected on, so their neighbours' counts and shares take in part of that weight.", "The d shell of Y is wide enough to take in part of the neighbours' states, so its weight in the filled states and at the Fermi level can be too high."], "caution": "The crystal's structure or ground state is in some doubt; see the notes after the results.", "structure": {"cell": {"a": 5.485, "b": 9.466, "c": 17.525}, "sites": [["Y", "4a", 0, 0, 0], ["Y", "8i", 0, 0, 0.1807], ["Ru", "8f", 0.25, 0.25, 0.25], ["Ru", "8i", 0, 0, 0.4163], ["Ru", "16j", 0.25, 0.25, 0.0877], ["B", "8h", 0, 0.3234, 0], ["B", "16m", 0, 0.1582, 0.3269]], "relaxed_in": "r²SCAN", "starting_structure": "a guess, made by putting other elements into another crystal's structure, and relaxing or resizing it with learned potentials"}, "values": {"filled_shells": {"Y 4d": {"electrons_per_atom": 1.9, "centre_eV": -2.46, "lower_mark_eV": -6.4, "upper_mark_eV": -0.5}, "Ru 4d": {"electrons_per_atom": 7.2, "centre_eV": -2.63, "lower_mark_eV": -5.7, "upper_mark_eV": -0.5}, "B 2p": {"electrons_per_atom": 2.3, "centre_eV": -3.67, "lower_mark_eV": -5.7, "upper_mark_eV": -1.2}}, "states_at_the_fermi_level_per_eV_per_atom": 0.63, "mean_states_per_eV_per_atom_in_ranges_from_the_fermi_level": {"−1.5 to 0 eV": 0.93, "−0.3 to 0 eV": 0.76, "0 to 0.3 eV": 0.48, "0 to 1.5 eV": 0.33}, "shares_at_the_fermi_level_percent": {"Ru 4d": 79, "B 2p": 9, "Y 4d": 7, "the rest": 4}, "states_at_the_fermi_level_per_eV_per_atom_of_its_element": {"Y 4d": 0.26, "Ru 4d": 1.06, "B 2p": 0.17}}, "ground_state": {"method": "r²SCAN", "program": "our DFT code", "energy_above_hull_meV_per_atom": 11, "magnetic_order": "ferromagnetic", "kind_of_order_is_decided_in_this_method": false}, "notes_on_the_results": {"notes": ["Within 1.5 eV of the Fermi level the density of states, per eV and atom and averaged over about 0.1 eV, is highest (1.12) at −0.95 eV. Within 1.5 eV of the Fermi level it is lowest (0.14) at +1.30 eV.", "The remaining notes are on the crystal's structure and ground state.", "The magnetic order is undecided, since the lowest states are too close to rank with confidence. DFT often gives a metal weak moments that the real one lacks, so this one's may not be real."]}, "run_times": {"this_property": ["Our DFT code, r²SCAN single point with density of states (17 atoms, 8×8×8 k-mesh, 14×14×14 k-mesh for the density of states, spin-polarised): 2.6 min on 16 vCPUs (AMD EPYC)."]}}